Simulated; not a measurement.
{"formula": "PuCm2O6", "space_group": "P-3m1", "property": "Bader charges", "method": {"name": "r²SCAN+U (U = 1 eV on Pu), with Bader's analysis of the density", "program": "our DFT code", "known_error": "In our tests on over 100 crystals, our DFT code's and VASP's mean charges of an element differed by 0.01 e in the median, and by about 0.3 e at most, in perchlorates, where our DFT code's match a calculation with all the electrons."}, "notes": ["Sites are numbered by element in the order of the structure's list, and are given only where an element's atoms differ by 0.05 e or more.", "A Bader charge is not an oxidation state: in a salt it's usually smaller, and in an alloy it also counts how the atoms share the space.", "Our own script averages the atoms' charges, and gives any maximum of the density on a bond between two like atoms of a non-metal or metalloid to those atoms.", "Electrons between the atoms, as in an electride, count as an atom's unless the density has a maximum there.", "The values leave out spin–orbit coupling.", "The remaining notes are on the crystal's structure and ground state.", "Nearly all the compounds of Cm from which the hull is built are copies of like elements' compounds, so a missing competing phase is likelier than usual.", "r²SCAN+U can choose the wrong magnetic order, or give one to a crystal that really has none."], "caution": "The crystal's structure or ground state is in some doubt; see the notes after the results.", "values": {"mean_charges_e": {"Pu": 2.61, "Cm": 2.28, "O": -1.19}, "charges_of_unlike_sites_e": {"O1": -1.16, "O2": -1.17, "O3": -1.26}, "mean_basin_volumes_Å3": {"Pu": 14.2, "Cm": 15.6, "O": 12.3}}, "structure": {"cell": {"a": 3.875, "c": 9.159}, "sites": [["Pu", "1a", 0, 0, 0], ["Cm", "2d", "1/3", "2/3", 0.3325], ["O", "2c", 0, 0, 0.2307], ["O", "2d", "1/3", "2/3", 0.0701], ["O", "2d", "1/3", "2/3", 0.5889]], "relaxed_in": "r²SCAN+U (U = 1 eV on Pu)", "starting_structure": "a guess, made by putting other elements into another crystal's structure, with its cell estimated from like compounds, by learned potentials and a fit to DFT's volumes"}, "ground_state": {"method": "r²SCAN+U", "program": "our DFT code", "energy_above_hull_meV_per_atom": 0, "magnetic_order": "ferromagnetic", "kind_of_order_is_decided_in_this_method": false}, "notes_on_the_results": {"notes": ["The remaining notes are on the crystal's structure and ground state.", "The ground state's moments on plutonium are the spins alone, without the orbital moments that spin–orbit coupling brings. The real moments on plutonium, and their order, may be quite different, or they may vanish.", "The magnetic order is undecided, since the lowest states are too close to rank with confidence.", "The crystal comes out as a metal with its U, which suits insulators: a U favours moments, and an order of charges or orbitals that would open a gap can be missed."]}, "run_times": {"this_property": ["Our DFT code, r²SCAN+U single point with Bader charges (9 atoms, 1,536 k-points, spin-polarised): 81 s on 16 vCPUs (Intel Xeon)."]}}